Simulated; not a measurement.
{"formula": "La4ZrSn3", "space_group": "I4/mcm", "property": "magnetic ground state among collinear orders", "method": {"name": "r²SCAN", "program": "dft", "known_error": "On metals with no moment on V to Ni or in an f shell in our tests, it told rightly whether a magnet has a net moment or is an antiferromagnet in 4 of 7, gave moments to 7 of 18 that have no magnetic order, and made weak magnets' moments several times too large. Its competing phases and elements may have used any of our builds. Put on one zero, their energies agreed within 0.13 meV per atom in nine of ten, but about one magnetic run in fifty ended in another state."}, "notes": ["The moments are spins alone, and a site's is that within a sphere whose radius is about 0.4 of its atom's shortest bond.", "A label such as Sn2 counts that element's sites, in the structure's order.", "The values with spin–orbit coupling rest on a further run, with no atom moved and the spins started along c. All the others leave it out.", "r²SCAN can give a metal moments that are too large, or that the real one lacks, and can choose the wrong order."], "caution": "Some of these results are doubtful; see the notes after them.", "structure": {"cell": {"a": 12.465, "c": 6.228}, "sites": [["La", "16k", 0.09, 0.2257, 0], ["Zr", "4b", 0, 0.5, 0.25], ["Sn", "4a", 0, 0, 0.25], ["Sn", "8h", 0.1485, 0.6485, 0]], "relaxed_in": "r²SCAN", "starting_structure": "a guess, made by putting other elements into another crystal's structure, and relaxing or resizing it with learned potentials"}, "values": {"magnetic_order": "ferromagnetic", "kind_of_order_is_decided_in_this_method": true, "net_moment_μB_per_formula_unit": 2.33, "magnetisation_T": 0.11, "site_moments_μB": {"La": 0.13, "Zr": 0.7, "Sn2": -0.04}, "spin_polarisation_at_fermi_level_percent": -2, "with_spin_orbit": {"sizes_of_spin_moments_μB": {"Zr": 0.66}, "net_spin_moment_μB_per_formula_unit": 2.16}, "without_it_on_the_same_k_points": {"sizes_of_spin_moments_μB": {"Zr": 0.66}, "net_spin_moment_μB_per_formula_unit": 2.17}, "list_of_orders": [{"order": "parallel spins (0.5 μB on Zr)", "energy_meV_per_magnetic_atom": 0}, {"order": "spins opposed in none of the Zr–Zr pairs at 3.09 Å and 1/4 at 8.83 Å", "energy_meV_per_magnetic_atom": 6.5}, {"order": "spins opposed in none of the Zr–Zr pairs at 3.09 Å and half at 8.83 Å", "energy_meV_per_magnetic_atom": 16.9}, {"order": "spins opposed in none of the Zr–Zr pairs at 3.09 Å and all at 8.83 Å (0.4 μB on Zr)", "energy_meV_per_magnetic_atom": 45}]}, "ground_state": {"method": "r²SCAN", "program": "dft", "energy_above_hull_meV_per_atom": 4}, "notes_on_the_results": {"notes": ["By their coarse meshes of k-points, the list's energies can be several meV off.", "The polarisation is averaged over about 0.1 eV, and is negative since it favours the minority spin.", "This is the lowest state found from nine collinear starts. The list's distances and energies, per Zr, are from rougher runs with fewer k-points, on the structure relaxed from parallel spins. With the two compared states relaxed and with the full k-points, the best other state of short period (spins opposed in none of the pairs at 3.09 Å and half at 8.83 Å) lies 19.8 meV per Zr higher. Most of the moment lies outside the spheres of the atoms that count as magnetic, so these energies aren't couplings between those atoms' spins. An order that turns over less often, as with two layers up and two down, or unevenly, as with one spin in four, lies closer to parallel spins, at +9.5 meV per Zr with the full k-points, but isn't counted as the best other state. The list leaves out further states, from +57 up."]}}